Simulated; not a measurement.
{"material": "Fm-3m CrN(100) on P4₂/mnm TiO₂(100)", "family": "junctions of semiconductors and insulators", "design": {"substrate": "TiO2", "film": "CrN", "fit": 1}, "method": "One abrupt interface between two stoichiometric slabs in vacuum, at 0 K, with the film strained to the substrate. Indices are on the axes of each space group's standard setting. Each crystal was relaxed beforehand in r²SCAN+rVV10 in VASP. The learned potential PET-MAD ranked its faces and endings, and with D3 chose the arrangement, and but for magnetic metals and some other magnets set the film's thinning and inner displacements and each slab's far face, which DFT holds as they are. r²SCAN+rVV10 in our DFT code (PAW, 480 eV, dipole correction) relaxed up to 6 Å on each side of the interface, and the same atoms of each slab alone, for up to three pairs of endings. The values are those of the pair with the highest work of separation less the cost of its two cuts, which is the potential's less what the bare slabs gain in DFT. Band edges are those of the unstrained bulk crystals in HSE06, plus any spin–orbit shift from r²SCAN in VASP, lined up by the atoms' potentials in each slab's middle, and followed to the interface along any field there.", "check_against_measurements": {"summary": "The valence offsets were compared with published measurements on 103 pairs, whatever face was measured, and the conduction offsets on 40, many of them derived from measured gaps. They were 0.91 and 0.93 eV off (root mean square). Half of the valence offsets were within 0.38 eV, but 19 missed by over 1 eV, and the worst by 3.9 eV. Sorted afterwards, those with a face that is said to be made neutral by a partly filled plane, or with a warning of a field, did no better than predicting no change, and those with a gap of over 6 eV were about 1.2 eV off. The work and the dipole are unchecked. About a fifth of the library was added after this comparison: most of its magnets, ordered alloys and semimetals, every crystal of over 24 atoms, and those with Pr, Nd or a noble gas.", "properties": {"valence offset": {"bar": "missed, with a mean error in a change of 0.92 eV, against a bar of 0.35 and 1.76 for predicting no change", "least_change_taken_as_resolved": "0.95 eV"}, "conduction offset": {"bar": "missed, with a mean error in a change of 0.70 eV, against a bar of 0.35 and 1.42 for predicting no change", "least_change_taken_as_resolved": "0.95 eV"}}}, "known_limit": "Our DFT code often warns that a k-mesh, which is shifted off Γ, lacks the crystal's symmetry. For 107 bulk crystals with that warning, the HSE06 gaps were within 0.1 eV of VASP's. Its effect on the slabs is untested.", "warnings": ["Real CrN has another antiferromagnetic order than this one.", "HSE06 can miss a magnet's gap by over 1 eV. It makes those of iron(III)'s and chromium(III)'s oxides too wide, and those of manganese(II)'s compounds too narrow.", "Nothing tests how far the two crystals would react in time, or whether this interface could be grown. Other faces, endings or oxygen contents can give very different values."], "caution": "Some of these results are doubtful; see the notes after them.", "substrate": {"formula": "TiO2", "space_group": "P4_2/mnm", "lattice_lengths_A": [4.587, 4.587, 2.957], "face": "(100)", "cells_in_the_ending": 1, "outer_planes_before_relaxing": "O, Ti at 0.9 Å, O at 1.8 Å, O at 2.3 Å", "on_the_relaxed_bare_face": "each element's outermost atom lies at a depth of 0.0 Å for O and 1.0 Å for Ti", "hse06_gap_eV": 3.37, "r2scan_rvv10_gap_without_spin_orbit_coupling_eV": 2.21, "spin_orbit_coupling_included": false, "bare_ionisation_energy_eV": 8.38, "bare_electron_affinity_eV": 5.0}, "film": {"formula": "CrN", "space_group": "Fm-3m", "lattice_lengths_A": [4.15, 4.15, 4.15], "face": "(100)", "cells_in_the_ending": 1, "outer_planes_before_relaxing": "Cr₂N₂, Cr₂N₂ at 2.1 Å", "on_the_relaxed_bare_face": "each element's outermost atom lies at a depth of 0.0 Å for N and 0.1 Å for Cr", "space_group_note": "The group is that without the spins. The cell was relaxed in a magnetic order of lower symmetry.", "note": "The lattice lengths are the unstrained crystal's, and the bare levels the strained film's.", "hse06_gap_eV": 1.62, "r2scan_rvv10_gap_without_spin_orbit_coupling_eV": 0.29, "spin_orbit_coupling_included": false, "bare_ionisation_energy_eV": 5.07, "bare_electron_affinity_eV": 3.45}, "fit": "3 cells of CrN(100) on 4 of TiO₂(100), with [01-1] along [001], in 54.3 Å² and 228 atoms; the film is strained by +2.6% and +2.5% in the plane and −2.8% along its normal", "values": {"valence_offset_eV": 2.0, "conduction_offset_eV": 0.25, "work_of_separation_J_per_m2": 1.57, "shortest_distance_across_A": 1.92, "interface_dipole_eV": -1.31, "alignment": "staggered (type II), with the lower conduction edge in TiO₂ and the higher valence edge in CrN"}, "standard_errors": {"valence_offset_eV": 0.2, "conduction_offset_eV": 0.2, "interface_dipole_eV": 0.2}, "definitions": {"valence_offset_eV": "The film's valence edge less the substrate's.", "conduction_offset_eV": "The film's conduction edge less the substrate's.", "work_of_separation_J_per_m2": "The energy to part the interface into two relaxed slabs, with the film still strained.", "shortest_distance_across_A": "The shortest distance between an atom of the substrate and one of the film.", "interface_dipole_eV": "How far joining raises the film's levels against the substrate's, from where a common vacuum level puts them.", "standard_errors": "Rough allowances for tied endings, a field in a slab, charge in r²SCAN's bands or a semimetal's gap on the k-mesh. They aren't statistical, and leave out the method's own error."}, "search": ["the learned potential PET-MAD, with D3's dispersion, relaxed 32 placings, and has a work of separation of 1.65 J/m² for this one", "TiO₂ ends, before relaxing and in one cell of its face, in O, Ti at 0.9 Å, O at 1.8 Å, O at 2.3 Å", "CrN ends, before relaxing and in one cell of its face, in Cr₂N₂, Cr₂N₂ at 2.1 Å", "the potential has no spin, and was given Al in place of Cr", "in the search, magnetic CrN kept its bulk's structure throughout"], "other_endings": [], "bonding": "shortest distance across 1.92 Å (Cr–O, the film's atom first); contacts within 1.17 times their covalent radii and 0.7 Å of both atoms' shortest: Cr–O 9.2 per nm² at 1.92–2.15 Å, N–Ti 3.7 per nm² at 2.03–2.04 Å", "magnetism": ["bulk CrN is antiferromagnetic, with 2.8 µB on Cr, which came lowest from 3 collinear starts in VASP's r²SCAN before it was relaxed, by 23 meV for each magnetic atom; longer and non-collinear orders weren't tried, and the real crystal's may differ", "in our DFT code's spheres, which differ from VASP's, its magnetic atoms nearest the interface have 2.2 to 2.4 µB on Cr, against 2.3 µB on Cr at the bare face; inside the slab they have 2.3 to 2.4 µB on Cr", "CrN's cells are counted as magnetic ones, and its slab's moments needn't cancel", "with spins started as in the bulk, the joined cell has 0.1 µB, and its parts 0.0"], "moments_of_the_structures_atoms_bohr_magnetons": [0.0, 0.0, 0.0, -0.0, 0.0, -0.0, -0.0, 0.0, -0.0, -0.0, 0.0, -0.0, 0.0, 0.0, -0.0, -0.0, 0.0, -0.0, -0.0, 0.0, 0.0, 0.0, 0.0, -0.01, -0.0, 0.0, -0.0, 0.0, 0.0, -0.0, 0.0, 0.0, -0.0, -0.0, 0.0, -0.0, -0.0, 0.0, -0.0, -0.0, 0.01, -0.0, -0.0, 0.02, -0.0, -0.01, 0.01, 0.01, 0.0, 0.0, 0.0, -0.0, 0.0, -0.0, -0.0, 0.0, -0.0, -0.0, 0.0, -0.0, 0.0, 0.0, -0.0, -0.0, 0.0, -0.0, -0.0, 0.0, -0.0, -0.0, 0.0, 0.0, -0.0, -0.0, -0.0, -0.0, 0.0, -0.0, 0.0, 0.0, -0.0, -0.0, 0.0, -0.0, -0.0, 0.0, -0.0, -0.0, 0.01, -0.0, -0.0, 0.1, -0.0, -0.0, 0.01, -0.01, 2.4, 0.0, -2.4, -0.0, 2.32, 0.04, -2.32, -0.04, 2.34, 0.0, -2.34, -0.0, 2.33, -0.0, -2.33, 0.0, 2.34, 0.0, -2.34, -0.0, 2.34, -0.0, -2.34, -0.0, 2.34, -0.0, -2.34, 0.0, 2.35, -0.01, -2.35, 0.0, 2.39, -0.01, -2.38, 0.01, 2.38, -0.03, -2.38, 0.01, 2.28, 0.0, -2.27, -0.01, 2.4, 0.0, -2.4, -0.0, 2.32, 0.04, -2.32, -0.04, 2.34, 0.0, -2.34, -0.0, 2.33, -0.0, -2.33, 0.0, 2.34, 0.0, -2.34, -0.0, 2.34, 0.0, -2.34, -0.0, 2.34, -0.0, -2.34, -0.0, 2.34, -0.0, -2.34, -0.0, 2.35, 0.0, -2.36, -0.01, 2.3, -0.0, -2.29, -0.0, 2.28, -0.0, -2.43, -0.01, 2.4, 0.0, -2.4, -0.0, 2.32, 0.04, -2.32, -0.04, 2.34, 0.0, -2.34, -0.0, 2.33, -0.0, -2.33, 0.0, 2.34, 0.0, -2.34, -0.0, 2.33, 0.0, -2.33, -0.0, 2.34, 0.0, -2.34, -0.0, 2.34, -0.01, -2.34, 0.0, 2.38, 0.01, -2.37, -0.01, 2.3, -0.0, -2.3, 0.0, 2.26, 0.01, -2.25, -0.01], "structure": {"cell_A": [[5.915, 0.0, 0.0], [0.0, 9.175, 0.0], [0.0, 0.0, 53.76]], "symbols": "O Ti O O Ti O O Ti O O Ti O O Ti O O Ti O O Ti O O Ti O O Ti O O Ti O O Ti O O Ti O O Ti O O Ti O O Ti O O Ti O O Ti O O Ti O O Ti O O Ti O O Ti O O Ti O O Ti O O Ti O O Ti O O Ti O O Ti O O Ti O O Ti O O Ti O O Ti O O Ti O Cr N Cr N Cr N Cr N Cr N Cr N Cr N Cr N Cr N Cr N Cr N Cr N Cr N Cr N Cr N Cr N Cr N Cr N Cr N Cr N Cr N Cr N Cr N Cr N Cr N Cr N Cr N Cr N Cr N Cr N Cr N Cr N Cr N Cr N Cr N Cr N Cr N Cr N Cr N Cr N Cr N Cr N Cr N Cr N Cr N Cr N Cr N Cr N Cr N Cr N Cr N Cr N Cr N Cr N Cr N Cr N Cr N Cr N Cr N Cr N Cr N Cr N Cr N Cr N Cr N Cr N", "substrate_atoms": 96, "positions_from_the_learned_potential_A": [[5.91, 1.71, 6.98], [1.48, 2.21, 7.95], [0.0, 3.41, 8.74], [1.48, 1.0, 9.32], [5.91, 9.14, 10.2], [1.48, 3.74, 11.09], [0.0, 1.45, 11.6], [1.48, 2.29, 12.51], [0.0, 3.19, 13.41], [1.48, 0.9, 13.91], [0.0, 0.0, 14.8], [1.48, 3.69, 15.7], [0.0, 1.4, 16.2], [1.48, 2.29, 17.1], [0.0, 3.19, 17.99], [1.48, 0.9, 18.49], [0.0, 0.0, 19.39], [1.48, 3.71, 20.27], [0.01, 1.46, 20.74], [1.48, 2.35, 21.67], [0.03, 3.21, 22.61], [1.48, 0.81, 22.86], [0.0, 9.08, 23.81], [1.49, 2.65, 24.76], [5.91, 6.3, 6.98], [1.48, 6.8, 7.95], [0.0, 8.0, 8.74], [1.48, 5.59, 9.32], [5.91, 4.55, 10.2], [1.48, 8.33, 11.09], [0.0, 6.04, 11.6], [1.48, 6.88, 12.51], [0.0, 7.78, 13.41], [1.48, 5.49, 13.91], [0.0, 4.59, 14.8], [1.48, 8.28, 15.7], [0.0, 5.98, 16.2], [1.48, 6.88, 17.1], [0.0, 7.78, 17.99], [1.48, 5.49, 18.49], [0.0, 4.59, 19.39], [1.48, 8.21, 20.35], [5.91, 5.81, 21.07], [1.48, 6.9, 21.55], [5.91, 7.54, 22.74], [1.48, 5.16, 24.59], [0.06, 3.87, 24.44], [1.48, 8.52, 24.79], [2.96, 1.71, 6.98], [4.43, 2.21, 7.95], [2.96, 3.41, 8.74], [4.44, 1.0, 9.32], [2.95, 9.14, 10.2], [4.44, 3.74, 11.09], [2.96, 1.45, 11.6], [4.44, 2.29, 12.51], [2.96, 3.19, 13.41], [4.44, 0.9, 13.91], [2.96, 0.0, 14.8], [4.44, 3.69, 15.7], [2.96, 1.4, 16.2], [4.44, 2.29, 17.1], [2.96, 3.19, 17.99], [4.44, 0.9, 18.49], [2.96, 0.0, 19.39], [4.44, 3.72, 20.29], [2.95, 1.46, 20.74], [4.44, 2.26, 21.61], [2.93, 3.21, 22.61], [4.44, 0.89, 22.94], [2.95, 9.08, 23.81], [4.44, 2.79, 24.82], [2.96, 6.3, 6.98], [4.43, 6.8, 7.95], [2.96, 8.0, 8.74], [4.44, 5.59, 9.32], [2.95, 4.55, 10.2], [4.44, 8.33, 11.09], [2.96, 6.04, 11.6], [4.44, 6.88, 12.51], [2.96, 7.78, 13.41], [4.44, 5.49, 13.91], [2.96, 4.59, 14.8], [4.44, 8.28, 15.7], [2.96, 5.98, 16.2], [4.44, 6.88, 17.1], [2.96, 7.78, 17.99], [4.44, 5.49, 18.49], [2.96, 4.59, 19.39], [4.44, 8.37, 20.26], [2.96, 5.81, 21.07], [4.43, 6.32, 22.27], [2.96, 7.54, 22.74], [4.43, 5.23, 23.76], [2.92, 3.88, 24.44], [4.44, 8.49, 24.78], [0.42, 5.49, 46.78], [1.9, 3.96, 46.78], [3.38, 5.49, 46.78], [4.86, 3.96, 46.78], [2.01, 3.96, 44.77], [3.49, 5.49, 44.77], [4.97, 3.96, 44.77], [0.53, 5.49, 44.77], [3.6, 5.49, 42.75], [5.07, 3.96, 42.75], [0.64, 5.49, 42.75], [2.12, 3.96, 42.75], [5.18, 3.96, 40.74], [0.74, 5.49, 40.74], [2.22, 3.96, 40.74], [3.7, 5.49, 40.74], [0.85, 5.49, 38.72], [2.33, 3.96, 38.72], [3.81, 5.49, 38.72], [5.29, 3.96, 38.72], [2.44, 3.96, 36.71], [3.92, 5.49, 36.71], [5.4, 3.96, 36.71], [0.96, 5.49, 36.71], [4.02, 5.49, 34.69], [5.5, 3.96, 34.69], [1.07, 5.49, 34.69], [2.54, 3.96, 34.69], [5.61, 3.96, 32.68], [1.17, 5.49, 32.68], [2.65, 3.96, 32.68], [4.13, 5.49, 32.68], [1.28, 5.49, 30.66], [2.76, 3.96, 30.66], [4.24, 5.49, 30.66], [5.72, 3.96, 30.66], [2.87, 3.96, 28.65], [4.34, 5.49, 28.65], [5.82, 3.96, 28.65], [1.39, 5.49, 28.65], [4.45, 2.43, 26.63], [0.02, 3.96, 26.63], [1.49, 2.43, 26.63], [2.97, 3.96, 26.63], [0.42, 8.54, 46.78], [1.9, 7.02, 46.78], [3.38, 8.54, 46.78], [4.86, 7.02, 46.78], [2.01, 7.02, 44.77], [3.49, 8.54, 44.77], [4.97, 7.02, 44.77], [0.53, 8.54, 44.77], [3.6, 8.54, 42.75], [5.07, 7.02, 42.75], [0.64, 8.54, 42.75], [2.12, 7.02, 42.75], [5.18, 7.02, 40.74], [0.74, 8.54, 40.74], [2.22, 7.02, 40.74], [3.7, 8.54, 40.74], [0.85, 8.54, 38.72], [2.33, 7.02, 38.72], [3.81, 8.54, 38.72], [5.29, 7.02, 38.72], [2.44, 7.02, 36.71], [3.92, 8.54, 36.71], [5.4, 7.02, 36.71], [0.96, 8.54, 36.71], [4.02, 8.54, 34.69], [5.5, 7.02, 34.69], [1.07, 8.54, 34.69], [2.54, 7.02, 34.69], [5.61, 7.02, 32.68], [1.17, 8.54, 32.68], [2.65, 7.02, 32.68], [4.13, 8.54, 32.68], [1.28, 8.54, 30.66], [2.76, 7.02, 30.66], [4.24, 8.54, 30.66], [5.72, 7.02, 30.66], [2.87, 7.02, 28.65], [4.34, 8.54, 28.65], [5.82, 7.02, 28.65], [1.39, 8.54, 28.65], [4.45, 5.49, 26.63], [0.02, 7.02, 26.63], [1.49, 5.49, 26.63], [2.97, 7.02, 26.63], [0.42, 2.43, 46.78], [1.9, 0.9, 46.78], [3.38, 2.43, 46.78], [4.86, 0.9, 46.78], [2.01, 0.9, 44.77], [3.49, 2.43, 44.77], [4.97, 0.9, 44.77], [0.53, 2.43, 44.77], [3.6, 2.43, 42.75], [5.07, 0.9, 42.75], [0.64, 2.43, 42.75], [2.12, 0.9, 42.75], [5.18, 0.9, 40.74], [0.74, 2.43, 40.74], [2.22, 0.9, 40.74], [3.7, 2.43, 40.74], [0.85, 2.43, 38.72], [2.33, 0.9, 38.72], [3.81, 2.43, 38.72], [5.29, 0.9, 38.72], [2.44, 0.9, 36.71], [3.92, 2.43, 36.71], [5.4, 0.9, 36.71], [0.96, 2.43, 36.71], [4.02, 2.43, 34.69], [5.5, 0.9, 34.69], [1.07, 2.43, 34.69], [2.54, 0.9, 34.69], [5.61, 0.9, 32.68], [1.17, 2.43, 32.68], [2.65, 0.9, 32.68], [4.13, 2.43, 32.68], [1.28, 2.43, 30.66], [2.76, 0.9, 30.66], [4.24, 2.43, 30.66], [5.72, 0.9, 30.66], [2.87, 0.9, 28.65], [4.34, 2.43, 28.65], [5.82, 0.9, 28.65], [1.39, 2.43, 28.65], [4.45, 8.54, 26.63], [0.02, 0.9, 26.63], [1.49, 8.54, 26.63], [2.97, 0.9, 26.63]], "relaxed_positions_A": [[5.91, 1.71, 6.98], [1.48, 2.21, 7.95], [0.0, 3.41, 8.74], [1.48, 1.0, 9.32], [5.91, 9.14, 10.2], [1.48, 3.74, 11.09], [0.0, 1.45, 11.6], [1.48, 2.29, 12.51], [0.0, 3.19, 13.41], [1.48, 0.9, 13.91], [0.0, 0.0, 14.8], [1.48, 3.69, 15.7], [0.0, 1.4, 16.2], [1.48, 2.29, 17.1], [0.0, 3.19, 17.99], [1.48, 0.9, 18.49], [0.0, 0.0, 19.39], [1.48, 3.69, 20.24], [0.01, 1.44, 20.71], [1.47, 2.34, 21.67], [0.01, 3.17, 22.59], [1.48, 0.75, 22.82], [0.01, 9.04, 23.75], [1.47, 2.62, 24.75], [5.91, 6.3, 6.98], [1.48, 6.8, 7.95], [0.0, 8.0, 8.74], [1.48, 5.59, 9.32], [5.91, 4.55, 10.2], [1.48, 8.33, 11.09], [0.0, 6.04, 11.6], [1.48, 6.88, 12.51], [0.0, 7.78, 13.41], [1.48, 5.49, 13.91], [0.0, 4.59, 14.8], [1.48, 8.28, 15.7], [0.0, 5.98, 16.2], [1.48, 6.88, 17.1], [0.0, 7.78, 17.99], [1.48, 5.49, 18.49], [0.0, 4.59, 19.39], [1.48, 8.18, 20.33], [5.91, 5.78, 21.03], [1.48, 6.86, 21.53], [5.93, 7.48, 22.76], [1.47, 5.17, 24.5], [0.03, 3.87, 24.54], [1.48, 8.59, 24.82], [2.96, 1.71, 6.98], [4.43, 2.21, 7.95], [2.96, 3.41, 8.74], [4.44, 1.0, 9.32], [2.95, 9.14, 10.2], [4.44, 3.74, 11.09], [2.96, 1.45, 11.6], [4.44, 2.29, 12.51], [2.96, 3.19, 13.41], [4.44, 0.9, 13.91], [2.96, 0.0, 14.8], [4.44, 3.69, 15.7], [2.96, 1.4, 16.2], [4.44, 2.29, 17.1], [2.96, 3.19, 17.99], [4.44, 0.9, 18.49], [2.96, 0.0, 19.39], [4.44, 3.7, 20.26], [2.95, 1.44, 20.71], [4.43, 2.28, 21.64], [2.94, 3.17, 22.59], [4.44, 0.79, 22.86], [2.96, 9.04, 23.74], [4.42, 2.71, 24.78], [2.96, 6.3, 6.98], [4.43, 6.8, 7.95], [2.96, 8.0, 8.74], [4.44, 5.59, 9.32], [2.95, 4.55, 10.2], [4.44, 8.33, 11.09], [2.96, 6.04, 11.6], [4.44, 6.88, 12.51], [2.96, 7.78, 13.41], [4.44, 5.49, 13.91], [2.96, 4.59, 14.8], [4.44, 8.28, 15.7], [2.96, 5.98, 16.2], [4.44, 6.88, 17.1], [2.96, 7.78, 17.99], [4.44, 5.49, 18.49], [2.96, 4.59, 19.39], [4.44, 8.34, 20.24], [2.96, 5.78, 21.03], [4.44, 6.27, 22.28], [2.95, 7.48, 22.75], [4.43, 5.21, 23.77], [2.9, 3.86, 24.54], [4.44, 8.54, 24.81], [0.44, 5.53, 46.94], [1.92, 4.0, 46.94], [3.4, 5.53, 46.94], [4.88, 4.0, 46.94], [2.02, 4.0, 44.93], [3.5, 5.53, 44.93], [4.98, 4.0, 44.93], [0.55, 5.53, 44.93], [3.61, 5.53, 42.91], [5.09, 4.0, 42.91], [0.65, 5.53, 42.91], [2.13, 4.0, 42.91], [5.2, 4.0, 40.9], [0.76, 5.53, 40.9], [2.24, 4.0, 40.9], [3.72, 5.53, 40.9], [0.87, 5.53, 38.88], [2.35, 4.0, 38.88], [3.82, 5.53, 38.88], [5.3, 4.0, 38.88], [2.45, 4.0, 36.87], [3.93, 5.53, 36.87], [5.41, 4.0, 36.87], [0.97, 5.53, 36.87], [4.04, 5.53, 34.85], [5.52, 4.0, 34.85], [1.08, 5.53, 34.85], [2.56, 4.0, 34.85], [5.62, 4.0, 32.84], [1.19, 5.53, 32.84], [2.67, 4.0, 32.84], [4.15, 5.53, 32.84], [1.28, 5.53, 30.78], [2.76, 4.01, 30.75], [4.24, 5.53, 30.79], [5.72, 4.01, 30.75], [2.87, 4.01, 28.7], [4.33, 5.52, 28.69], [5.83, 4.01, 28.69], [1.38, 5.53, 28.68], [4.46, 2.42, 26.7], [-0.03, 4.05, 26.56], [1.51, 2.39, 26.7], [2.96, 4.05, 26.57], [0.44, 8.59, 46.94], [1.92, 7.06, 46.94], [3.4, 8.59, 46.94], [4.88, 7.06, 46.94], [2.02, 7.06, 44.93], [3.5, 8.59, 44.93], [4.98, 7.06, 44.93], [0.55, 8.59, 44.93], [3.61, 8.59, 42.91], [5.09, 7.06, 42.91], [0.65, 8.59, 42.91], [2.13, 7.06, 42.91], [5.2, 7.06, 40.9], [0.76, 8.59, 40.9], [2.24, 7.06, 40.9], [3.72, 8.59, 40.9], [0.87, 8.59, 38.88], [2.35, 7.06, 38.88], [3.82, 8.59, 38.88], [5.3, 7.06, 38.88], [2.45, 7.06, 36.87], [3.93, 8.59, 36.87], [5.41, 7.06, 36.87], [0.97, 8.59, 36.87], [4.04, 8.59, 34.85], [5.52, 7.06, 34.85], [1.08, 8.59, 34.85], [2.56, 7.06, 34.85], [5.62, 7.06, 32.84], [1.19, 8.59, 32.84], [2.67, 7.06, 32.84], [4.15, 8.59, 32.84], [1.27, 8.6, 30.79], [2.76, 7.05, 30.82], [4.23, 8.59, 30.79], [5.72, 7.05, 30.82], [2.86, 7.06, 28.75], [4.34, 8.6, 28.77], [5.83, 7.07, 28.75], [1.38, 8.59, 28.77], [4.44, 5.66, 26.73], [-0.01, 7.07, 26.77], [1.48, 5.59, 26.61], [2.97, 7.06, 26.77], [0.44, 2.47, 46.94], [1.92, 0.94, 46.94], [3.4, 2.47, 46.94], [4.88, 0.94, 46.94], [2.02, 0.94, 44.93], [3.5, 2.47, 44.93], [4.98, 0.94, 44.93], [0.55, 2.47, 44.93], [3.61, 2.47, 42.91], [5.09, 0.94, 42.91], [0.65, 2.47, 42.91], [2.13, 0.94, 42.91], [5.2, 0.94, 40.9], [0.76, 2.47, 40.9], [2.24, 0.94, 40.9], [3.72, 2.47, 40.9], [0.87, 2.47, 38.88], [2.35, 0.94, 38.88], [3.82, 2.47, 38.88], [5.3, 0.94, 38.88], [2.45, 0.94, 36.87], [3.93, 2.47, 36.87], [5.41, 0.94, 36.87], [0.97, 2.47, 36.87], [4.04, 2.47, 34.85], [5.52, 0.94, 34.85], [1.08, 2.47, 34.85], [2.56, 0.94, 34.85], [5.62, 0.94, 32.84], [1.19, 2.47, 32.84], [2.67, 0.94, 32.84], [4.15, 2.47, 32.84], [1.28, 2.48, 30.78], [2.76, 0.95, 30.82], [4.24, 2.48, 30.78], [5.72, 0.95, 30.82], [2.86, 0.95, 28.75], [4.34, 2.49, 28.73], [5.81, 0.95, 28.74], [1.38, 2.49, 28.72], [4.47, 8.59, 26.74], [0.01, 0.96, 26.76], [1.51, 8.57, 26.75], [2.96, 0.95, 26.76]], "largest_force_eV_per_A": 0.052}, "notes_on_the_results": {"warnings": ["The slab of CrN carries a field, by which its levels are put 0.15 eV higher at the interface than in its middle. The values are less sure for that.", "In r²SCAN's narrower gaps the two crystals' bands overlap, so charge that passes between them may make the offsets too small.", "The joined cell has rearranged, moving an atom of O in TiO₂ by 1.4 Å, and another search could end elsewhere."]}, "run_times": ["structure search with the learned potential PET-MAD and D3 (228 atoms): 305 s on 16 vCPUs (Intel Xeon).", "r²SCAN+rVV10 potentials and edges of a bulk crystal in our DFT code, 2 runs (4 to 6 atoms): 4 to 5 s each on 16 vCPUs (AMD EPYC).", "HSE06 band edges of a bulk crystal in our DFT code, 2 runs (4 to 6 atoms): 6 to 26 s each on 16 vCPUs (AMD EPYC, Intel Xeon).", "r²SCAN+rVV10 relaxation of a slab in our DFT code (228 atoms): 2,318 s on 60 vCPUs (AMD EPYC).", "r²SCAN+rVV10 single point of a slab in our DFT code (228 atoms): 504 s on 60 vCPUs (AMD EPYC).", "r²SCAN+rVV10 relaxation of a slab in our DFT code, 2 runs (96 to 132 atoms): 56 to 398 s each on 16 vCPUs (AMD EPYC).", "r²SCAN+rVV10 single point of a slab in our DFT code, 2 runs (96 to 132 atoms): 28 to 76 s each on 16 vCPUs (AMD EPYC)."]}